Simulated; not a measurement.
{"formula": "Ba3BiPd2O9", "space_group": "C2/c", "property": "phonon spectrum", "method": {"name": "harmonic phonons by finite displacements in r²SCAN", "program": "Our DFT code for the forces and phonopy 4.13 for the interpolation, with our own scripts for the force constants and sums", "known_error": "In our tests of r²SCAN, 11 of 136 crystals with a measured structure had an imaginary mode, and in 7 crystals whose lowest mode was at 20i to 73i cm⁻¹, VASP's lay within 9 cm⁻¹ of it."}, "notes": ["The force constants are from frozen waves at 6 distinct wavevectors, on a superlattice that is at least 11 Å across.", "The electrons are smeared by 0.15 eV, which weakens any anomaly that comes from the Fermi surface.", "The zone's boundary is listed only where a wave doubles the cell.", "In a metal an imaginary mode can depend on the functional: in our test on a compound without moments, one of about 70i cm⁻¹ in r²SCAN was a real 75 in PBEsol.", "The k-points can move a metal's low modes far: in our tests a denser mesh raised one by half in one metal, and made a large imaginary one real in another.", "The dispersion's lines are in the reciprocal axes of the conventional cell, and run from Γ up to the wave that doubles the primitive cell. A point with * is interpolated, which is least sure for the lowest branches, and can make a real mode imaginary.", "A negative frequency is an imaginary one.", "Wavevectors q are in the reciprocal axes of the conventional cell. After ≡ comes the shortest equivalent one.", "The vibrations are calculated without spin–orbit coupling, which can shift them with such heavy atoms."], "caution": "Some of these results are doubtful; see the notes after them.", "structure": {"cell": {"a": 5.876, "b": 10.144, "c": 14.818, "beta": 91.65}, "sites": [["Ba", "4e", 0, 0.0045, 0.25], ["Ba", "8f", 0.0108, 0.3342, 0.5961], ["Bi", "4a", 0, 0, 0], ["Pd", "8f", 0.0139, 0.3342, 0.1597], ["O", "4e", 0, 0.4869, 0.25], ["O", "8f", 0.0386, 0.1636, 0.0906], ["O", "8f", 0.2075, 0.4093, 0.4344], ["O", "8f", 0.216, 0.0893, 0.9031], ["O", "8f", 0.2256, 0.2616, 0.2589]], "relaxed_in": "r²SCAN", "starting_structure": "a guess, made by putting other elements into another crystal's structure, and relaxing or resizing it with learned potentials"}, "values": {"has_imaginary_modes": true, "most_imaginary_frequency_cm-1": -125, "most_imaginary_at": "q = (1, 0, 0) ≡ (0, 1, 0)", "highest_frequency_cm-1": 606, "optical_frequencies_at_gamma_cm-1": [-45, 40, 44, 46, 48, 58, 66, 78, 78, 80, 88, 91, 94, 97, 101, 102, 103, 107, 110, 114, 115, 120, 121, 123, 124, 127, 131, 144, 148, 150, 163, 168, 169, 176, 187, 187, 192, 197, 203, 212, 221, 234, 235, 244, 248, 250, 253, 258, 258, 261, 265, 276, 279, 286, 291, 294, 307, 327, 328, 346, 346, 346, 350, 355, 378, 395, 414, 420, 433, 474, 475, 490, 497, 514, 537, 540, 541, 549, 552, 554, 556, 557, 568, 570, 573, 579, 606], "frequencies_at_zone_boundary_cm-1": {"q = (1, 0, 0) ≡ (0, 1, 0)": [-125, 27, 53, 54, 63, 66, 72, 72, 75, 76, 80, 83, 84, 86, 88, 91, 96, 100, 100, 111, 117, 121, 128, 132, 133, 142, 144, 145, 147, 151, 161, 164, 165, 166, 173, 178, 181, 195, 196, 203, 205, 209, 213, 214, 219, 231, 241, 248, 251, 252, 263, 264, 270, 270, 271, 279, 282, 297, 298, 302, 328, 331, 334, 346, 348, 369, 375, 376, 403, 411, 415, 431, 441, 473, 489, 490, 492, 501, 529, 535, 539, 542, 553, 556, 558, 563, 571, 574, 581, 591], "q = (1/2, 1/2, 0)": [-123, -8, 51, 60, 60, 64, 66, 70, 74, 78, 79, 80, 81, 82, 88, 91, 100, 101, 104, 111, 114, 117, 117, 127, 129, 132, 136, 142, 145, 148, 151, 158, 159, 168, 169, 178, 182, 184, 192, 197, 204, 215, 222, 224, 229, 232, 241, 244, 249, 251, 259, 264, 268, 271, 276, 278, 286, 296, 310, 310, 321, 336, 344, 345, 346, 375, 377, 377, 396, 413, 424, 424, 449, 465, 472, 480, 509, 518, 525, 534, 534, 540, 553, 554, 563, 565, 569, 571, 591, 593], "q = (1/2, 1/2, 1/2)": [-72, -71, 52, 58, 60, 65, 68, 70, 73, 78, 78, 79, 83, 85, 87, 90, 97, 102, 106, 111, 113, 117, 123, 127, 130, 132, 138, 140, 144, 151, 154, 155, 166, 168, 168, 175, 182, 189, 191, 194, 209, 217, 222, 225, 231, 231, 239, 244, 245, 252, 260, 264, 271, 271, 274, 279, 287, 305, 307, 316, 324, 328, 344, 346, 359, 361, 375, 377, 391, 395, 427, 430, 456, 460, 475, 478, 511, 514, 528, 528, 540, 540, 547, 559, 562, 565, 570, 574, 586, 595], "q = (1, 0, 1/2) ≡ (0, 1, 1/2)": [-71, -71, 53, 53, 67, 67, 71, 71, 78, 78, 82, 82, 84, 84, 90, 90, 96, 96, 109, 109, 121, 121, 127, 127, 139, 139, 147, 147, 151, 151, 160, 160, 165, 165, 180, 180, 185, 185, 196, 196, 208, 208, 217, 217, 231, 231, 244, 244, 250, 250, 260, 260, 271, 271, 280, 280, 284, 284, 311, 311, 331, 331, 347, 347, 350, 350, 375, 375, 398, 398, 416, 416, 465, 465, 490, 490, 496, 496, 532, 532, 540, 540, 556, 556, 564, 564, 568, 568, 587, 587], "q = (0, 0, 1/2)": [27, 27, 27, 27, 44, 44, 52, 52, 70, 70, 73, 73, 79, 79, 84, 84, 99, 99, 103, 103, 106, 106, 113, 113, 120, 120, 123, 123, 141, 141, 149, 149, 159, 159, 166, 166, 178, 178, 182, 182, 204, 204, 218, 218, 234, 234, 249, 249, 251, 251, 256, 256, 263, 263, 277, 277, 287, 287, 297, 297, 336, 336, 346, 346, 347, 347, 377, 377, 413, 413, 417, 417, 474, 474, 494, 494, 526, 526, 542, 542, 547, 547, 554, 554, 560, 560, 569, 569, 598, 598]}, "dispersion_cm-1": {"(ζ, 0, 0)": {"ζ = 0": [-45, 0, 0, 0, 40, 44, 46, 48, 58, 66, 78, 78, 80, 87, 91, 94, 97, 101, 102, 103, 107, 110, 114, 115, 120, 121, 123, 124, 127, 131, 145, 148, 150, 163, 168, 169, 176, 187, 187, 192, 197, 203, 212, 221, 234, 235, 244, 248, 250, 253, 258, 258, 261, 265, 276, 279, 286, 291, 294, 307, 327, 328, 346, 346, 346, 350, 355, 378, 395, 414, 420, 433, 474, 475, 490, 497, 514, 537, 540, 541, 549, 552, 554, 556, 557, 568, 570, 573, 579, 606], "ζ = 1/2*": [-105, -10, 54, 58, 60, 64, 66, 69, 70, 77, 78, 80, 80, 85, 93, 94, 100, 101, 108, 109, 113, 117, 120, 127, 129, 131, 135, 138, 143, 149, 153, 154, 167, 168, 171, 175, 184, 185, 196, 205, 208, 209, 217, 221, 228, 237, 240, 242, 249, 256, 261, 263, 269, 273, 275, 280, 289, 293, 306, 309, 317, 332, 347, 348, 348, 371, 374, 375, 387, 418, 421, 422, 449, 458, 478, 483, 508, 510, 519, 532, 538, 542, 552, 560, 566, 567, 571, 573, 589, 594], "ζ = 1": [-125, 27, 53, 54, 63, 66, 72, 72, 75, 76, 80, 83, 84, 86, 88, 91, 96, 100, 100, 111, 117, 121, 128, 132, 133, 142, 144, 145, 147, 151, 161, 164, 165, 166, 173, 178, 181, 195, 196, 203, 205, 209, 213, 214, 219, 231, 241, 248, 251, 252, 263, 264, 270, 270, 271, 279, 282, 297, 298, 302, 328, 331, 334, 346, 348, 369, 375, 376, 403, 411, 415, 431, 441, 473, 489, 490, 492, 501, 529, 535, 539, 542, 553, 556, 558, 563, 571, 574, 581, 591]}, "(0, ζ, 0)": {"ζ = 0": [-45, 0, 0, 0, 40, 44, 46, 48, 58, 66, 78, 78, 80, 87, 91, 94, 97, 101, 102, 103, 107, 110, 114, 115, 120, 121, 123, 124, 127, 131, 145, 148, 150, 163, 168, 169, 176, 187, 187, 192, 197, 203, 212, 221, 234, 235, 244, 248, 250, 253, 258, 258, 261, 265, 276, 279, 286, 291, 294, 307, 327, 328, 346, 346, 346, 350, 355, 378, 395, 414, 420, 433, 474, 475, 490, 497, 514, 537, 540, 541, 549, 552, 554, 556, 557, 568, 570, 573, 579, 606], "ζ = 1/2*": [-72, 42, 45, 50, 58, 58, 60, 65, 68, 75, 76, 82, 85, 88, 91, 93, 93, 98, 103, 108, 109, 114, 117, 120, 123, 125, 132, 134, 146, 146, 148, 151, 164, 167, 170, 176, 181, 184, 197, 198, 201, 206, 214, 218, 229, 240, 245, 247, 250, 251, 259, 262, 266, 267, 271, 278, 285, 294, 295, 308, 325, 327, 339, 346, 348, 362, 366, 372, 389, 412, 419, 433, 465, 484, 485, 489, 496, 501, 534, 544, 545, 549, 550, 554, 560, 565, 571, 575, 588, 598], "ζ = 1": [-125, 27, 53, 54, 63, 66, 72, 72, 75, 76, 80, 83, 84, 86, 88, 91, 96, 100, 100, 111, 117, 121, 128, 132, 133, 142, 144, 145, 147, 151, 161, 164, 165, 166, 173, 178, 181, 195, 196, 203, 205, 209, 213, 214, 219, 231, 241, 248, 251, 252, 263, 264, 270, 270, 271, 279, 282, 297, 298, 302, 328, 331, 334, 346, 348, 369, 375, 376, 403, 411, 415, 431, 441, 473, 489, 490, 492, 501, 529, 535, 539, 542, 553, 556, 558, 563, 571, 574, 581, 591]}, "(0, 0, ζ)": {"ζ = 0": [-45, 0, 0, 0, 40, 44, 46, 48, 58, 66, 78, 78, 80, 87, 91, 94, 97, 101, 102, 103, 107, 110, 114, 115, 120, 121, 123, 124, 127, 131, 145, 148, 150, 163, 168, 169, 176, 187, 187, 192, 197, 203, 212, 221, 234, 235, 244, 248, 250, 253, 258, 258, 261, 265, 276, 279, 286, 291, 294, 307, 327, 328, 346, 346, 346, 350, 355, 378, 395, 414, 420, 433, 474, 475, 490, 497, 514, 537, 540, 541, 549, 552, 554, 556, 557, 568, 570, 573, 579, 606], "ζ = 1/4*": [-11, 14, 22, 30, 36, 39, 46, 51, 63, 67, 75, 79, 80, 85, 87, 91, 96, 101, 102, 103, 106, 109, 111, 116, 119, 120, 123, 124, 131, 142, 147, 148, 150, 164, 167, 168, 178, 183, 185, 186, 203, 203, 213, 221, 233, 235, 246, 248, 250, 252, 257, 257, 261, 264, 276, 278, 286, 291, 293, 304, 325, 343, 344, 346, 346, 348, 363, 379, 397, 415, 419, 429, 474, 475, 491, 496, 516, 535, 541, 542, 548, 550, 552, 556, 557, 565, 568, 570, 588, 604], "ζ = 1/2": [27, 27, 27, 27, 44, 44, 52, 52, 70, 70, 73, 73, 79, 79, 84, 84, 99, 99, 103, 103, 106, 106, 113, 113, 120, 120, 123, 123, 141, 141, 149, 149, 159, 159, 166, 166, 178, 178, 182, 182, 204, 204, 218, 218, 234, 234, 249, 249, 251, 251, 256, 256, 263, 263, 277, 277, 287, 287, 297, 297, 336, 336, 346, 346, 347, 347, 377, 377, 413, 413, 417, 417, 474, 474, 494, 494, 526, 526, 542, 542, 547, 547, 554, 554, 560, 560, 569, 569, 598, 598]}}, "density_of_states": {"bin_width_cm-1": 40, "percent_of_modes": [1, 10, 13, 10, 9, 7, 10, 5, 5, 4, 3, 3, 4, 6, 7, 0], "percent_imaginary": 1.4}, "mean_frequency_cm-1": null, "zero_point_energy_meV_per_atom": null, "vibrational_entropy_J_per_K_mol_atoms": null, "isochoric_heat_capacity_J_per_K_mol_atoms": null}, "ground_state": {"method": "r²SCAN", "program": "our DFT code", "energy_above_hull_meV_per_atom": 27, "magnetic_order": "none"}, "notes_on_the_results": {"notes": ["The imaginary modes weren't calculated again with more k-points, although too few can make one where the bands are steep.", "There are imaginary modes at 5 of the 6 wavevectors that were calculated. The lowest calculated mode is 125i cm⁻¹ at the zone-boundary point q = (1, 0, 0) ≡ (0, 1, 0). It has 75% of its kinetic energy on O and 18% on Ba. O moves furthest. So the crystal, as calculated, would distort at 0 K, unless zero-point motion prevents it. Heat can make such a structure stable, which harmonic phonons can't show.", "The sums over the modes don't count as values, since they need every mode to be real. With every imaginary mode, which is 1.4% of all, taken as a real one of the same size, the sums over the zone give a mean frequency of 264 cm⁻¹, a zero-point energy of 49.0 meV per atom, and at 298 K an entropy of 27.0 and a heat capacity of 21.2 J/(K·mol of atoms).", "It's calculated as a metal, without LO–TO splitting, so if the real crystal has a gap, the top of each band of modes may be too low."]}, "run_times": {"this_property": ["Our DFT code, r²SCAN single point, 219 runs: from 24 s (30 atoms, 96 k-points) to 6.9 min (60 atoms, 48 k-points) on 16 vCPUs, summing to 7.1 h.", "phonopy, phonon spectrum and thermal properties from given force constants (30 atoms): 4 s on 4 vCPUs (Intel Xeon).", "phonopy, phonon density of states from given force constants (30 atoms): 4 s on 4 vCPUs (Intel Xeon).", "phonopy, phonon dispersion from given force constants (30 atoms): 2 s on 4 vCPUs (Intel Xeon).", "Together these used 114 vCPU-hours."]}}